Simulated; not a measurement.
{"formula": "Mn3CuAl4", "space_group": "P4/mmm", "property": "altermagnetism and spin splitting", "method": {"name": "r²SCAN", "program": "dft", "known_error": "Its classing of a given order agreed with a second analysis for all 137 antiferromagnets in our tests, so it is as sure as the calculated order and structure."}, "notes": ["The remaining notes are on the crystal's structure and ground state.", "r²SCAN can give a metal moments that are too large, or that the real one lacks, and can choose the wrong order.", "r²SCAN's large moments on Mn made several metals' volumes over 5% too large in our tests."], "structure": {"cell": {"a": 2.794, "c": 13.933}, "sites": [["Mn", "1a", 0, 0, 0], ["Mn", "2g", 0, 0, 0.2555], ["Cu", "1b", 0, 0, 0.5], ["Al", "2h", 0.5, 0.5, 0.1275], ["Al", "2h", 0.5, 0.5, 0.3813]], "relaxed_in": "r²SCAN", "starting_structure": "a guess, made by putting other elements into another crystal's structure, and relaxing or resizing it with learned potentials"}, "values": {"is_altermagnet": false, "largest_spin_moment_within_a_sphere_μB": 3.13}, "ground_state": {"method": "r²SCAN", "program": "dft", "energy_above_hull_meV_per_atom": 1, "magnetic_order": "antiferromagnetic"}, "notes_on_the_results": {"notes": ["In the calculated order, spins are parallel out to 2.79 Å, and opposed in all of the Mn1–Mn2 pairs at 3.56 Å and in none of the Mn1–Mn1 pairs at 3.95 Å. An element's sites are numbered as they come in the structure. The real crystal's pattern can be another.", "It isn't an altermagnet, since a translation takes one spin's atoms to the other's, which makes the two spins' bands the same at every k-point. None of the orders that were searched is one."]}}